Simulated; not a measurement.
{"series": "added HF, on fluorinated rutile SnO₂(110), with 4.7 terminal F and 4.7 bridging F per nm²", "what_changes": "the coverage", "about": "These values are gathered from the members' own records, and the series may have further members that aren't given here. A pair of members is compared in the methods that have both. The methods disagree on it if two put it in opposite orders, each by more than any stated margin, and it's otherwise too close to tell if one is within that margin. Signs are counted likewise. A percentage is null where the mean size is within the margin. Agreement between methods doesn't show that they're right.", "quantities": [{"quantity": "the mean energy of HF(g) → HF(surface, split or whole), in eV", "methods_and_checks": ["r²SCAN+rVV10, on the lowest structures that a search on learned potentials and DFT's relaxations found. A mean or a change counts from the starting surface. RPBE, rev-vdW-DF2 and HSE06 are single points on the r²SCAN+rVV10 structures and lattice, and of those only rev-vdW-DF2 has dispersion. The cell keeps the untreated lattice, so a modified layer can be strained. Energies have no zero-point, thermal or spin–orbit terms, and none is a barrier. These values haven't been checked against measurements."], "members": [{"member": "0.8 per nm², or 1/6 for each (1×1) cell of the unreconstructed face", "note": "The added atoms lie on the surface, and break none of its back bonds. Still whole: 1 of the 1 HF.", "r²SCAN+rVV10": -0.48, "RPBE": -0.01, "rev-vdW-DF2": -0.34, "HSE06": -0.25}, {"member": "1.6 per nm², or 1/3 for each (1×1) cell of the unreconstructed face", "note": "The added atoms lie on the surface, and break none of its back bonds. Still whole: 2 of the 2 HF.", "r²SCAN+rVV10": -0.49, "RPBE": -0.01, "rev-vdW-DF2": -0.34, "HSE06": -0.25}, {"member": "3.1 per nm², or 2/3 for each (1×1) cell of the unreconstructed face", "note": "Back bonds broken in the cell: 5 (1 of them to the starting surface's bridging OH, NHₓ or F). Added atoms that lie beneath a neighbour, other than H on N, O or a halogen: 1. Atoms other than H, N, O, S and halogens that lie over 1.2 Å from the starting places that they best match: 1 Sn (up to 4.1 Å; 1 lifted by over 1.5 Å, and at most 3.5). Still whole: 1 of the 4 HF.", "r²SCAN+rVV10": -0.57, "RPBE": -0.3, "rev-vdW-DF2": -0.48, "HSE06": -0.42}, {"member": "4.7 per nm², or 1 for each (1×1) cell of the unreconstructed face", "note": "Back bonds broken in the cell: 7 (1 of them to the starting surface's bridging OH, NHₓ or F). Added atoms that lie beneath a neighbour, other than H on N, O or a halogen: 1. Atoms other than H, N, O, S and halogens that lie over 1.2 Å from the starting places that they best match: 1 Sn (up to 3.9 Å; 1 lifted by over 1.5 Å, and at most 3.4). Still whole: 3 of the 6 HF. New bonds among the surface's own atoms: 1 Sn–O and 1 Sn–F.", "r²SCAN+rVV10": -0.56, "RPBE": -0.27, "rev-vdW-DF2": -0.47, "HSE06": -0.41}, {"member": "6.2 per nm², or 4/3 for each (1×1) cell of the unreconstructed face", "note": "Back bonds broken in the cell: 10. Added atoms that lie beneath a neighbour, other than H on N, O or a halogen: 0. Atoms other than H, N, O, S and halogens that lie over 1.2 Å from the starting places that they best match: 2 Sn (up to 2.5 Å; 2 lifted by over 1.5 Å, and at most 2.3). Still whole: 0 of the 8 HF. Formed, and still on the surface: 2 H₃O⁺.", "r²SCAN+rVV10": -0.63, "RPBE": -0.27, "rev-vdW-DF2": -0.51, "HSE06": -0.42}], "agreement": {"margin": 0.03, "all methods": {"on_each_member's_sign": {"agree": 3, "disagree": 0, "too_close_to_tell": 2}, "on_each_pair's_order": {"agree": 6, "disagree": 0, "too_close_to_tell": 4}}, "RPBE against r²SCAN+rVV10": {"on_each_member's_sign": {"agree": 3, "disagree": 0, "too_close_to_tell": 2}, "on_each_pair's_order": {"agree": 6, "disagree": 0, "too_close_to_tell": 4}, "mean_difference": 0.374, "mean_absolute_difference_as_percent_of_the_mean_size": 68.5, "mean_absolute_difference_in_changes_between_members_as_percent_of_their_mean_size": 157.9}, "rev-vdW-DF2 against r²SCAN+rVV10": {"on_each_member's_sign": {"agree": 5, "disagree": 0}, "on_each_pair's_order": {"agree": 7, "disagree": 0, "too_close_to_tell": 3}, "mean_difference": 0.118, "mean_absolute_difference_as_percent_of_the_mean_size": 21.6, "mean_absolute_difference_in_changes_between_members_as_percent_of_their_mean_size": 44.7}, "HSE06 against r²SCAN+rVV10": {"on_each_member's_sign": {"agree": 5, "disagree": 0}, "on_each_pair's_order": {"agree": 6, "disagree": 0, "too_close_to_tell": 4}, "mean_difference": 0.196, "mean_absolute_difference_as_percent_of_the_mean_size": 35.9, "mean_absolute_difference_in_changes_between_members_as_percent_of_their_mean_size": 68.4}}}, {"quantity": "the rise of the vacuum level over the slab's inside, in eV", "methods_and_checks": [{"for": ["0.8 per nm², or 1/6 for each (1×1) cell of the unreconstructed face", "1.6 per nm², or 1/3 for each (1×1) cell of the unreconstructed face"], "about": "r²SCAN+rVV10, on the lowest structures that a search on learned potentials and DFT's relaxations found. A mean or a change counts from the starting surface. RPBE, rev-vdW-DF2 and HSE06 are single points on the r²SCAN+rVV10 structures and lattice, and of those only rev-vdW-DF2 has dispersion. The cell keeps the untreated lattice, so a modified layer can be strained. Energies have no zero-point, thermal or spin–orbit terms, and none is a barrier. These values haven't been checked against measurements."}, {"for": ["3.1 per nm², or 2/3 for each (1×1) cell of the unreconstructed face", "4.7 per nm², or 1 for each (1×1) cell of the unreconstructed face", "6.2 per nm², or 4/3 for each (1×1) cell of the unreconstructed face"], "about": "r²SCAN+rVV10, on the lowest structures that a search on learned potentials and DFT's relaxations found. A mean or a change counts from the starting surface. RPBE, rev-vdW-DF2 and HSE06 are single points on the r²SCAN+rVV10 structures and lattice, and of those only rev-vdW-DF2 has dispersion. The cell keeps the untreated lattice, so a modified layer can be strained. Energies have no zero-point, thermal or spin–orbit terms, and none is a barrier. These values haven't been checked against measurements. A rebuilt layer's shift of levels depends on the structure that its search ended in, which all the methods share. In 76 such layers a second search moved it by a mean 22% (0.24 eV) in r²SCAN+rVV10, and by up to 2 eV, with a change of sign. It moved 78 plain overlayers' shifts by a mean 4%, and seven of those by 0.05 to 0.5 eV."}], "members": [{"member": "0.8 per nm², or 1/6 for each (1×1) cell of the unreconstructed face", "r²SCAN+rVV10": 0.0, "RPBE": 0.01, "rev-vdW-DF2": 0.01, "HSE06": 0.0}, {"member": "1.6 per nm², or 1/3 for each (1×1) cell of the unreconstructed face", "r²SCAN+rVV10": -0.01, "RPBE": 0.0, "rev-vdW-DF2": 0.0, "HSE06": -0.01}, {"member": "3.1 per nm², or 2/3 for each (1×1) cell of the unreconstructed face", "r²SCAN+rVV10": -0.07, "RPBE": -0.06, "rev-vdW-DF2": -0.08, "HSE06": -0.08}, {"member": "4.7 per nm², or 1 for each (1×1) cell of the unreconstructed face", "r²SCAN+rVV10": -0.32, "RPBE": -0.28, "rev-vdW-DF2": -0.3, "HSE06": -0.32}, {"member": "6.2 per nm², or 4/3 for each (1×1) cell of the unreconstructed face", "r²SCAN+rVV10": -1.33, "RPBE": -1.31, "rev-vdW-DF2": -1.29, "HSE06": -1.35}], "agreement": {"margin": 0.03, "all methods": {"on_each_member's_sign": {"agree": 3, "disagree": 0, "too_close_to_tell": 2}, "on_each_pair's_order": {"agree": 9, "disagree": 0, "too_close_to_tell": 1}}, "RPBE against r²SCAN+rVV10": {"on_each_member's_sign": {"agree": 3, "disagree": 0, "too_close_to_tell": 2}, "on_each_pair's_order": {"agree": 9, "disagree": 0, "too_close_to_tell": 1}, "mean_difference": 0.018, "mean_absolute_difference_as_percent_of_the_mean_size": 5.2, "mean_absolute_difference_in_changes_between_members_as_percent_of_their_mean_size": 2.4}, "rev-vdW-DF2 against r²SCAN+rVV10": {"on_each_member's_sign": {"agree": 3, "disagree": 0, "too_close_to_tell": 2}, "on_each_pair's_order": {"agree": 9, "disagree": 0, "too_close_to_tell": 1}, "mean_difference": 0.014, "mean_absolute_difference_as_percent_of_the_mean_size": 5.2, "mean_absolute_difference_in_changes_between_members_as_percent_of_their_mean_size": 3.7}, "HSE06 against r²SCAN+rVV10": {"on_each_member's_sign": {"agree": 3, "disagree": 0, "too_close_to_tell": 2}, "on_each_pair's_order": {"agree": 9, "disagree": 0, "too_close_to_tell": 1}, "mean_difference": -0.006, "mean_absolute_difference_as_percent_of_the_mean_size": 1.7, "mean_absolute_difference_in_changes_between_members_as_percent_of_their_mean_size": 1.7}}}, {"quantity": "the energy to take off SnF₄(g), in eV", "methods_and_checks": ["r²SCAN+rVV10. Each value is one local removal from the lowest structure that a search found, with ligands from within 5 Å. What stays behind was only relaxed, so a value is an upper bound, and can jump by several eV between members with the atom that was within reach and how well its hole heals. All the methods share those structures, so their agreement doesn't make such a jump a trend in etching. None has been checked against a measurement. RPBE, rev-vdW-DF2 and HSE06 are single points on the r²SCAN+rVV10 structures and lattice, and of those only rev-vdW-DF2 has dispersion. The cell keeps the untreated lattice, so a modified layer can be strained. Energies have no zero-point, thermal or spin–orbit terms, and none is a barrier."], "members": [{"member": "0.8 per nm², or 1/6 for each (1×1) cell of the unreconstructed face", "note": "Bonds cut: 5 Sn–O, 3 Sn–F and 1 F–H. It had 1 of its 4 ligands, and took 3 from other atoms.", "r²SCAN+rVV10": 5.95, "RPBE": 2.89, "rev-vdW-DF2": 4.76, "HSE06": 4.68}, {"member": "1.6 per nm², or 1/3 for each (1×1) cell of the unreconstructed face", "note": "Bonds cut: 5 Sn–O, 2 F–H and 1 Sn–F. It had 1 of its 4 ligands, and took 3 from other atoms.", "r²SCAN+rVV10": 4.27, "RPBE": 1.49, "rev-vdW-DF2": 3.23, "HSE06": 3.1}, {"member": "3.1 per nm², or 2/3 for each (1×1) cell of the unreconstructed face", "note": "Bonds cut: 2 Sn–F and 1 F–H. It had 4 of its 4 ligands already.", "r²SCAN+rVV10": 1.72, "RPBE": 0.28, "rev-vdW-DF2": 1.2, "HSE06": 1.0}, {"member": "4.7 per nm², or 1 for each (1×1) cell of the unreconstructed face", "note": "Bonds cut: 2 Sn–F and 1 F–H. It had 4 of its 4 ligands already.", "r²SCAN+rVV10": 1.67, "RPBE": 0.37, "rev-vdW-DF2": 1.21, "HSE06": 0.99}, {"member": "6.2 per nm², or 4/3 for each (1×1) cell of the unreconstructed face", "note": "Bonds cut: 1 Sn–O and 2 Sn–F. It had 4 of its 4 ligands already.", "r²SCAN+rVV10": 2.94, "RPBE": 0.45, "rev-vdW-DF2": 2.04, "HSE06": 1.67}], "agreement": {"margin": 0.03, "all methods": {"on_each_member's_sign": {"agree": 5, "disagree": 0}, "on_each_pair's_order": {"agree": 9, "disagree": 1}}, "RPBE against r²SCAN+rVV10": {"on_each_member's_sign": {"agree": 5, "disagree": 0}, "on_each_pair's_order": {"agree": 9, "disagree": 1}, "mean_difference": -2.21, "mean_absolute_difference_as_percent_of_the_mean_size": 66.9, "mean_absolute_difference_in_changes_between_members_as_percent_of_their_mean_size": 43.7}, "rev-vdW-DF2 against r²SCAN+rVV10": {"on_each_member's_sign": {"agree": 5, "disagree": 0}, "on_each_pair's_order": {"agree": 9, "disagree": 0, "too_close_to_tell": 1}, "mean_difference": -0.822, "mean_absolute_difference_as_percent_of_the_mean_size": 24.8, "mean_absolute_difference_in_changes_between_members_as_percent_of_their_mean_size": 17.8}, "HSE06 against r²SCAN+rVV10": {"on_each_member's_sign": {"agree": 5, "disagree": 0}, "on_each_pair's_order": {"agree": 9, "disagree": 0, "too_close_to_tell": 1}, "mean_difference": -1.02, "mean_absolute_difference_as_percent_of_the_mean_size": 30.9, "mean_absolute_difference_in_changes_between_members_as_percent_of_their_mean_size": 15.6}}}, {"quantity": "the energy to take off H₂O(g), in eV", "methods_and_checks": ["r²SCAN+rVV10. Each value is one local removal from the lowest structure that a search found, with ligands from within 5 Å. What stays behind was only relaxed, so a value is an upper bound, and can jump by several eV between members with the atom that was within reach and how well its hole heals. All the methods share those structures, so their agreement doesn't make such a jump a trend in etching. None has been checked against a measurement. RPBE, rev-vdW-DF2 and HSE06 are single points on the r²SCAN+rVV10 structures and lattice, and of those only rev-vdW-DF2 has dispersion. The cell keeps the untreated lattice, so a modified layer can be strained. Energies have no zero-point, thermal or spin–orbit terms, and none is a barrier."], "members": [{"member": "1.6 per nm², or 1/3 for each (1×1) cell of the unreconstructed face", "note": "Bonds cut: 3 Sn–O and 2 F–H. It had none of its 2 ligands, and took 2 from other atoms. With the rest in its lowest known form it would be 1.13 eV in r²SCAN+rVV10.", "r²SCAN+rVV10": 4.2, "RPBE": 3.79, "rev-vdW-DF2": 4.0, "HSE06": 4.08}, {"member": "3.1 per nm², or 2/3 for each (1×1) cell of the unreconstructed face", "note": "Bonds cut: 2 Sn–O and 1 O–H. It had 1 of its 2 ligands, and took 1 from other atoms.", "r²SCAN+rVV10": 2.12, "RPBE": 1.49, "rev-vdW-DF2": 1.89, "HSE06": 1.99}, {"member": "4.7 per nm², or 1 for each (1×1) cell of the unreconstructed face", "note": "Bonds cut: 2 Sn–O and 1 F–H. It had 1 of its 2 ligands, and took 1 from other atoms.", "r²SCAN+rVV10": 1.04, "RPBE": 0.54, "rev-vdW-DF2": 0.96, "HSE06": 0.91}, {"member": "6.2 per nm², or 4/3 for each (1×1) cell of the unreconstructed face", "note": "Bonds cut: 1 O–H. It had 2 of its 2 ligands already.", "r²SCAN+rVV10": 1.66, "RPBE": 1.07, "rev-vdW-DF2": 1.47, "HSE06": 1.44}], "agreement": {"margin": 0.03, "all methods": {"on_each_member's_sign": {"agree": 4, "disagree": 0}, "on_each_pair's_order": {"agree": 6, "disagree": 0}}, "RPBE against r²SCAN+rVV10": {"on_each_member's_sign": {"agree": 4, "disagree": 0}, "on_each_pair's_order": {"agree": 6, "disagree": 0}, "mean_difference": -0.532, "mean_absolute_difference_as_percent_of_the_mean_size": 23.6, "mean_absolute_difference_in_changes_between_members_as_percent_of_their_mean_size": 7.5}, "rev-vdW-DF2 against r²SCAN+rVV10": {"on_each_member's_sign": {"agree": 4, "disagree": 0}, "on_each_pair's_order": {"agree": 6, "disagree": 0}, "mean_difference": -0.175, "mean_absolute_difference_as_percent_of_the_mean_size": 7.8, "mean_absolute_difference_in_changes_between_members_as_percent_of_their_mean_size": 4.6}, "HSE06 against r²SCAN+rVV10": {"on_each_member's_sign": {"agree": 4, "disagree": 0}, "on_each_pair's_order": {"agree": 6, "disagree": 0}, "mean_difference": -0.15, "mean_absolute_difference_as_percent_of_the_mean_size": 6.7, "mean_absolute_difference_in_changes_between_members_as_percent_of_their_mean_size": 3.0}}}]}